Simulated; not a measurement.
{"series": "Defects on a site of O in θ-Al2O3, at the charge -1", "what_changes": "the guest", "about": "These values are gathered from the members' own records, and the series may have further members that aren't given here. A pair of members is compared in the methods that have both. The methods disagree on it if two put it in opposite orders, each by more than any stated margin, and it's otherwise too close to tell if one is within that margin. Signs are counted likewise. A percentage is null where the mean size is within the margin. Agreement between methods doesn't show that they're right.", "quantities": [{"quantity": "the relaxation volume with the Fermi level tied to the valence band's edge, in Å³", "methods_and_checks": ["Plane-wave PAW DFT, from supercells' stresses, with each method on its own lattice. Against measurements, and as a share of their mean size, HSE06 missed the volumes of 12 dopants in Si, Ge, GaAs and diamond by 20% on average, the pressure shifts of 16 levels in Si, Ge, GaAs and InP by 19%, and the traceless dipoles of 6 defects in Si and diamond by 26%, with every clear sign right. Most of those levels' shifts are largely the band's own. No other host was checked, and so no oxide or nitride."], "members": [{"member": "F on a site of O", "HSE06": 6.6, "DD-r²SCAN": 6.3, "r²SCAN": 6.7}, {"member": "N on a site of O", "HSE06": 3.6, "DD-r²SCAN": 3.5, "r²SCAN": 3.6}, {"member": "a vacancy of O", "HSE06": 1.1, "DD-r²SCAN": 0.9, "r²SCAN": 1.2}], "agreement": {"margin": 0.7, "all methods": {"on_each_member's_sign": {"agree": 3, "disagree": 0}, "on_each_pair's_order": {"agree": 3, "disagree": 0}}, "DD-r²SCAN against HSE06": {"on_each_member's_sign": {"agree": 3, "disagree": 0}, "on_each_pair's_order": {"agree": 3, "disagree": 0}, "mean_difference": -0.2, "mean_absolute_difference_as_percent_of_the_mean_size": 5.3, "mean_absolute_difference_in_changes_between_members_as_percent_of_their_mean_size": 3.6}, "r²SCAN against HSE06": {"on_each_member's_sign": {"agree": 3, "disagree": 0}, "on_each_pair's_order": {"agree": 3, "disagree": 0}, "mean_difference": 0.0667, "mean_absolute_difference_as_percent_of_the_mean_size": 1.8, "mean_absolute_difference_in_changes_between_members_as_percent_of_their_mean_size": 1.8}}}]}